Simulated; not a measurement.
{"series": "Selective deposition: SiH₂(NEt₂)₂ [bis(diethylamino)silane] on a layer of SiMe₃(NMe₂) [(dimethylamino)trimethylsilane] on each surface", "what_changes": "the surface", "about": "These values are gathered from the members' own records, and the series may have further members that aren't given here. A pair of members is compared in the methods that have both. The methods disagree on it if two put it in opposite orders, each by more than any stated margin, and it's otherwise too close to tell if one is within that margin. Signs are counted likewise. A percentage is null where the mean size is within the margin. Agreement between methods doesn't show that they're right.", "quantities": [{"quantity": "the whole precursor's adsorption energy on the full layer, in eV", "methods_and_checks": ["Plane-wave PAW DFT on slabs in the DFT code. Learned potentials proposed the structures, r²SCAN+rVV10 converged them, and any other method is a single point on those. Energies have no zero-point terms. Each member has the fastest of its searched reactions, by transition-state theory at 250 °C and 10 Pa, so the sort can change along the series. A product can fall back until its by-product leaves, or until a further step uses it up, which is assumed to take a second. An H atom that splits off an arriving molecule on a metal is assumed not to return. The layer is one packing in a small periodic cell, on an ideal slab, and a missing molecule repeats in every cell. A real layer has a range of gaps, and boundaries and dirt, and can spread aside to make room. A co-reactant can also change it, as by hydrolysing a silane's remaining ligands. So these numbers don't say whether a real film grows. No barrier in a layer has been checked against a measurement. Forty cases on layers were searched again, from another seed and with twice the effort. In r²SCAN+rVV10, 76 bound states moved by 0.06 eV on average (5% of the binding), and three were lower by 0.2 to 0.9 eV. 126 reactions' tops moved by 0.15 eV (13% of their mean distance from the gas's level): 12 were lower by 0.2 to 1.3 eV, and 14 higher by 0.2 to 1.0. So the fastest rate at 250 °C moved over a hundredfold on 17 of 75 faces. Both searches share their potentials and their rules for sites, and can miss the same path. These are calculated steps on ideal slabs, and no forecast of whether or where a film grows, even where the methods agree. A rule that we built on such steps called 22 of 50 published cases of selective deposition rightly (44%), where always saying “no selectivity” gets 25."], "members": [{"member": "amorphous SiO₂ with 4.1 OH per nm²", "r²SCAN+rVV10": -0.66, "rev-vdW-DF2": -0.58, "optB88-vdW": -0.92, "HSE06-D3(BJ)": -0.69, "ωB97M-V": -0.78}, {"member": "bare Mo(110)", "r²SCAN+rVV10": -0.59, "rev-vdW-DF2": -0.52, "optB88-vdW": -0.78}, {"member": "bare Ru(0001)", "r²SCAN+rVV10": -0.54, "rev-vdW-DF2": -0.47, "optB88-vdW": -0.7}, {"member": "bare W(110)", "note": "It binds more strongly beyond a barrier to its entry.", "r²SCAN+rVV10": -0.64, "rev-vdW-DF2": -0.57, "optB88-vdW": -0.84}, {"member": "methylated amorphous SiO₂ (a model of SiOCH), with 2.8 Si–CH₃ and 1.4 OH per nm²", "r²SCAN+rVV10": -0.76, "rev-vdW-DF2": -0.72, "optB88-vdW": -1.07, "HSE06-D3(BJ)": -0.87, "ωB97M-V": -0.86}], "agreement": {"margin": 0.1, "all methods": {"on_each_member's_sign": {"agree": 5, "disagree": 0}, "on_each_pair's_order": {"agree": 4, "disagree": 0, "too_close_to_tell": 6}}, "rev-vdW-DF2 against r²SCAN+rVV10": {"on_each_member's_sign": {"agree": 5, "disagree": 0}, "on_each_pair's_order": {"agree": 4, "disagree": 0, "too_close_to_tell": 6}, "mean_difference": 0.066, "mean_absolute_difference_as_percent_of_the_mean_size": 10.3, "mean_absolute_difference_in_changes_between_members_as_percent_of_their_mean_size": 15.7}, "optB88-vdW against r²SCAN+rVV10": {"on_each_member's_sign": {"agree": 5, "disagree": 0}, "on_each_pair's_order": {"agree": 4, "disagree": 0, "too_close_to_tell": 6}, "mean_difference": -0.224, "mean_absolute_difference_as_percent_of_the_mean_size": 35.1, "mean_absolute_difference_in_changes_between_members_as_percent_of_their_mean_size": 72.5}, "HSE06-D3(BJ) against r²SCAN+rVV10": {"on_each_member's_sign": {"agree": 2, "disagree": 0}, "on_each_pair's_order": {"agree": 0, "disagree": 0, "too_close_to_tell": 1}, "mean_difference": -0.07, "mean_absolute_difference_as_percent_of_the_mean_size": 9.9, "mean_absolute_difference_in_changes_between_members_as_percent_of_their_mean_size": null}, "ωB97M-V against r²SCAN+rVV10": {"on_each_member's_sign": {"agree": 2, "disagree": 0}, "on_each_pair's_order": {"agree": 0, "disagree": 0, "too_close_to_tell": 1}, "mean_difference": -0.11, "mean_absolute_difference_as_percent_of_the_mean_size": 15.5, "mean_absolute_difference_in_changes_between_members_as_percent_of_their_mean_size": null}}}, {"quantity": "the energy of the fastest reaction's top on the full layer, from the reactants, in eV", "methods_and_checks": ["Plane-wave PAW DFT on slabs in the DFT code. Learned potentials proposed the structures, r²SCAN+rVV10 converged them, and any other method is a single point on those. Energies have no zero-point terms. Each member has the fastest of its searched reactions, by transition-state theory at 250 °C and 10 Pa, so the sort can change along the series. A product can fall back until its by-product leaves, or until a further step uses it up, which is assumed to take a second. An H atom that splits off an arriving molecule on a metal is assumed not to return. The layer is one packing in a small periodic cell, on an ideal slab, and a missing molecule repeats in every cell. A real layer has a range of gaps, and boundaries and dirt, and can spread aside to make room. A co-reactant can also change it, as by hydrolysing a silane's remaining ligands. So these numbers don't say whether a real film grows. No barrier in a layer has been checked against a measurement. Forty cases on layers were searched again, from another seed and with twice the effort. In r²SCAN+rVV10, 76 bound states moved by 0.06 eV on average (5% of the binding), and three were lower by 0.2 to 0.9 eV. 126 reactions' tops moved by 0.15 eV (13% of their mean distance from the gas's level): 12 were lower by 0.2 to 1.3 eV, and 14 higher by 0.2 to 1.0. So the fastest rate at 250 °C moved over a hundredfold on 17 of 75 faces. Both searches share their potentials and their rules for sites, and can miss the same path. These are calculated steps on ideal slabs, and no forecast of whether or where a film grows, even where the methods agree. A rule that we built on such steps called 22 of 50 published cases of selective deposition rightly (44%), where always saying “no selectivity” gets 25."], "members": [{"member": "amorphous SiO₂ with 4.1 OH per nm²", "note": "O–H* + SiH₂(NEt₂)₂ → O–SiH₂(NEt₂)* + HNEt₂.", "r²SCAN+rVV10": 1.07, "rev-vdW-DF2": 1.23, "optB88-vdW": 0.84, "HSE06-D3(BJ)": 1.14, "ωB97M-V": 0.9}, {"member": "bare Mo(110)", "note": "SiH₂(NEt₂)₂ → SiH(NEt₂)₂* + H*. Its top is a constrained structure, and no saddle. Somewhere on its path inhibitors have moved across the face, with no barrier calculated for that.", "r²SCAN+rVV10": -0.03, "rev-vdW-DF2": 0.21, "optB88-vdW": -0.11}, {"member": "bare Ru(0001)", "note": "SiH₂(NEt₂)₂ → SiH(NEt₂)₂* + H*. Its top is a constrained structure, and no saddle. Somewhere on its path inhibitors have moved across the face, with no barrier calculated for that.", "r²SCAN+rVV10": 0.07, "rev-vdW-DF2": 0.22, "optB88-vdW": -0.3}, {"member": "methylated amorphous SiO₂ (a model of SiOCH), with 2.8 Si–CH₃ and 1.4 OH per nm²", "note": "O–H* + SiH₂(NEt₂)₂ → O–SiH₂(NEt₂)* + HNEt₂.", "r²SCAN+rVV10": 0.29, "rev-vdW-DF2": 0.3, "optB88-vdW": -0.1, "HSE06-D3(BJ)": 0.22, "ωB97M-V": 0.15}], "agreement": {"margin": 0.1, "all methods": {"on_each_member's_sign": {"agree": 1, "disagree": 2, "too_close_to_tell": 1}, "on_each_pair's_order": {"agree": 3, "disagree": 0, "too_close_to_tell": 3}}, "rev-vdW-DF2 against r²SCAN+rVV10": {"on_each_member's_sign": {"agree": 2, "disagree": 0, "too_close_to_tell": 2}, "on_each_pair's_order": {"agree": 3, "disagree": 0, "too_close_to_tell": 3}, "mean_difference": 0.14, "mean_absolute_difference_as_percent_of_the_mean_size": 38.4, "mean_absolute_difference_in_changes_between_members_as_percent_of_their_mean_size": 19.9}, "optB88-vdW against r²SCAN+rVV10": {"on_each_member's_sign": {"agree": 1, "disagree": 0, "too_close_to_tell": 3}, "on_each_pair's_order": {"agree": 4, "disagree": 0, "too_close_to_tell": 2}, "mean_difference": -0.268, "mean_absolute_difference_as_percent_of_the_mean_size": 73.3, "mean_absolute_difference_in_changes_between_members_as_percent_of_their_mean_size": 30.4}, "HSE06-D3(BJ) against r²SCAN+rVV10": {"on_each_member's_sign": {"agree": 2, "disagree": 0}, "on_each_pair's_order": {"agree": 1, "disagree": 0}, "mean_difference": 0.0, "mean_absolute_difference_as_percent_of_the_mean_size": 10.3, "mean_absolute_difference_in_changes_between_members_as_percent_of_their_mean_size": 17.9}, "ωB97M-V against r²SCAN+rVV10": {"on_each_member's_sign": {"agree": 2, "disagree": 0}, "on_each_pair's_order": {"agree": 1, "disagree": 0}, "mean_difference": -0.155, "mean_absolute_difference_as_percent_of_the_mean_size": 22.8, "mean_absolute_difference_in_changes_between_members_as_percent_of_their_mean_size": 3.8}}}, {"quantity": "the whole precursor's adsorption energy on the layer with one molecule missing, in eV", "methods_and_checks": ["Plane-wave PAW DFT on slabs in the DFT code. Learned potentials proposed the structures, r²SCAN+rVV10 converged them, and any other method is a single point on those. Energies have no zero-point terms. Each member has the fastest of its searched reactions, by transition-state theory at 250 °C and 10 Pa, so the sort can change along the series. A product can fall back until its by-product leaves, or until a further step uses it up, which is assumed to take a second. An H atom that splits off an arriving molecule on a metal is assumed not to return. The layer is one packing in a small periodic cell, on an ideal slab, and a missing molecule repeats in every cell. A real layer has a range of gaps, and boundaries and dirt, and can spread aside to make room. A co-reactant can also change it, as by hydrolysing a silane's remaining ligands. So these numbers don't say whether a real film grows. No barrier in a layer has been checked against a measurement. Forty cases on layers were searched again, from another seed and with twice the effort. In r²SCAN+rVV10, 76 bound states moved by 0.06 eV on average (5% of the binding), and three were lower by 0.2 to 0.9 eV. 126 reactions' tops moved by 0.15 eV (13% of their mean distance from the gas's level): 12 were lower by 0.2 to 1.3 eV, and 14 higher by 0.2 to 1.0. So the fastest rate at 250 °C moved over a hundredfold on 17 of 75 faces. Both searches share their potentials and their rules for sites, and can miss the same path. These are calculated steps on ideal slabs, and no forecast of whether or where a film grows, even where the methods agree. A rule that we built on such steps called 22 of 50 published cases of selective deposition rightly (44%), where always saying “no selectivity” gets 25."], "members": [{"member": "amorphous SiO₂ with 4.1 OH per nm²", "r²SCAN+rVV10": -0.72, "rev-vdW-DF2": -0.64, "optB88-vdW": -1.01, "HSE06-D3(BJ)": -0.75, "ωB97M-V": -0.82}, {"member": "bare Mo(110)", "r²SCAN+rVV10": -3.42, "rev-vdW-DF2": -3.04, "optB88-vdW": -3.12}, {"member": "bare Ru(0001)", "r²SCAN+rVV10": -3.85, "rev-vdW-DF2": -3.29, "optB88-vdW": -3.39}, {"member": "bare W(110)", "r²SCAN+rVV10": -3.65, "rev-vdW-DF2": -3.18, "optB88-vdW": -3.23}], "agreement": {"margin": 0.1, "all methods": {"on_each_member's_sign": {"agree": 4, "disagree": 0}, "on_each_pair's_order": {"agree": 6, "disagree": 0}}, "rev-vdW-DF2 against r²SCAN+rVV10": {"on_each_member's_sign": {"agree": 4, "disagree": 0}, "on_each_pair's_order": {"agree": 6, "disagree": 0}, "mean_difference": 0.372, "mean_absolute_difference_as_percent_of_the_mean_size": 12.8, "mean_absolute_difference_in_changes_between_members_as_percent_of_their_mean_size": 15.9}, "optB88-vdW against r²SCAN+rVV10": {"on_each_member's_sign": {"agree": 4, "disagree": 0}, "on_each_pair's_order": {"agree": 6, "disagree": 0}, "mean_difference": 0.222, "mean_absolute_difference_as_percent_of_the_mean_size": 12.6, "mean_absolute_difference_in_changes_between_members_as_percent_of_their_mean_size": 24.6}}}, {"quantity": "the energy of the fastest reaction's top on the layer with one molecule missing, from the reactants, in eV", "methods_and_checks": ["Plane-wave PAW DFT on slabs in the DFT code. Learned potentials proposed the structures, r²SCAN+rVV10 converged them, and any other method is a single point on those. Energies have no zero-point terms. Each member has the fastest of its searched reactions, by transition-state theory at 250 °C and 10 Pa, so the sort can change along the series. A product can fall back until its by-product leaves, or until a further step uses it up, which is assumed to take a second. An H atom that splits off an arriving molecule on a metal is assumed not to return. The layer is one packing in a small periodic cell, on an ideal slab, and a missing molecule repeats in every cell. A real layer has a range of gaps, and boundaries and dirt, and can spread aside to make room. A co-reactant can also change it, as by hydrolysing a silane's remaining ligands. So these numbers don't say whether a real film grows. No barrier in a layer has been checked against a measurement. Forty cases on layers were searched again, from another seed and with twice the effort. In r²SCAN+rVV10, 76 bound states moved by 0.06 eV on average (5% of the binding), and three were lower by 0.2 to 0.9 eV. 126 reactions' tops moved by 0.15 eV (13% of their mean distance from the gas's level): 12 were lower by 0.2 to 1.3 eV, and 14 higher by 0.2 to 1.0. So the fastest rate at 250 °C moved over a hundredfold on 17 of 75 faces. Both searches share their potentials and their rules for sites, and can miss the same path. These are calculated steps on ideal slabs, and no forecast of whether or where a film grows, even where the methods agree. A rule that we built on such steps called 22 of 50 published cases of selective deposition rightly (44%), where always saying “no selectivity” gets 25."], "members": [{"member": "amorphous SiO₂ with 4.1 OH per nm²", "note": "O–H* + SiH₂(NEt₂)₂ → O–SiH₂(NEt₂)* + HNEt₂.", "r²SCAN+rVV10": -0.17, "rev-vdW-DF2": -0.15, "optB88-vdW": -0.48, "HSE06-D3(BJ)": -0.2, "ωB97M-V": -0.25}, {"member": "bare Mo(110)", "note": "SiH₂(NEt₂)₂ → SiH(NEt₂)₂* + H*.", "r²SCAN+rVV10": -3.31, "rev-vdW-DF2": -2.94, "optB88-vdW": -3.01}, {"member": "bare Ru(0001)", "note": "SiH₂(NEt₂)₂ → its products* (Si–H parted). It's taken to have no barrier, which DFT didn't test."}, {"member": "bare W(110)", "note": "SiH₂(NEt₂)₂ → SiH(NEt₂)₂* + H*.", "r²SCAN+rVV10": -3.63, "rev-vdW-DF2": -3.17, "optB88-vdW": -3.21}], "agreement": {"margin": 0.1, "all methods": {"on_each_member's_sign": {"agree": 3, "disagree": 0}, "on_each_pair's_order": {"agree": 3, "disagree": 0}}, "rev-vdW-DF2 against r²SCAN+rVV10": {"on_each_member's_sign": {"agree": 3, "disagree": 0}, "on_each_pair's_order": {"agree": 3, "disagree": 0}, "mean_difference": 0.283, "mean_absolute_difference_as_percent_of_the_mean_size": 12.0, "mean_absolute_difference_in_changes_between_members_as_percent_of_their_mean_size": 12.7}, "optB88-vdW against r²SCAN+rVV10": {"on_each_member's_sign": {"agree": 3, "disagree": 0}, "on_each_pair's_order": {"agree": 3, "disagree": 0}, "mean_difference": 0.137, "mean_absolute_difference_as_percent_of_the_mean_size": 14.5, "mean_absolute_difference_in_changes_between_members_as_percent_of_their_mean_size": 21.1}}}]}